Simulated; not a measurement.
{"series": "Adsorption of HfCl4 on bixbyite Y₂O₃(111), beyond DFT", "what_changes": "how the surface is ended", "about": "These values are gathered from the members' own records, and the series may have further members that aren't given here. A pair of members is compared in the methods that have both. The methods disagree on it if two put it in opposite orders, each by more than any stated margin, and it's otherwise too close to tell if one is within that margin. Signs are counted likewise. A percentage is null where the mean size is within the margin. Agreement between methods doesn't show that they're right.", "quantities": [{"quantity": "adsorption energy, in eV", "methods_and_checks": ["Plane-wave PAW DFT, with one adsorbate in a periodic slab's cell. A learned potential proposed the poses, r²SCAN+rVV10 relaxed the best, and the other functionals took its lowest structure, which they relaxed again on metals and left as it was elsewhere, so another form may be lower in them. Each value is for the lowest structure found in which the adsorbate stays whole, counted from the clean slab and the free adsorbate, and is negative for binding. A member that reacted in every start, or in effect in its lowest structure, is missing. Reactions weren't searched for and no barrier was calculated, so a member with no remark on a lower product may be only metastable too. Members can also differ in their cell, as each one's coverage shows, and unlike surfaces in their slab's thickness and in how fully they're ended. The methods beyond DFT are single points on r²SCAN+rVV10's structures. The RPA takes the whole slab and PBEsol's orbitals, and rSE adds renormalised single excitations. A CCSD(T)-corrected value is RPA+rSE's on the slab, or failing that r²SCAN+rVV10's, plus CCSD(T)'s difference from it on a capped cluster."], "members": [{"member": "bare bixbyite Y₂O₃(111)", "note": "0.5 per nm²; Hf bonded to the surface's O at 1.88 Å; the search also met a lower product of a reaction, at -5.44 eV in r²SCAN+rVV10; in r²SCAN+rVV10 its class is unchecked against measurements; in RPA+rSE its class is unchecked against measurements", "RPA+rSE": -3.79, "RPA": -3.61, "r²SCAN+rVV10": -3.87, "rev-vdW-DF2": -3.41, "RPBE-D3": -3.24, "HSE06-D3": -4.14, "ωB97M-V": -4.02}, {"member": "fluorinated bixbyite Y₂O₃(111), with 3.1 bridging F per nm²", "note": "0.5 per nm²; Hf bonded to the surface's O at 2.04 Å, with 1 Hf–Cl bond much stretched; in r²SCAN+rVV10 its class is unchecked against measurements; its own record has a doubt; in RPA+rSE its class is unchecked against measurements", "RPA+rSE": -3.25, "RPA": -2.94, "r²SCAN+rVV10": -3.21, "rev-vdW-DF2": -2.62, "RPBE-D3": -2.17, "HSE06-D3": -3.42, "ωB97M-V": -3.37}, {"member": "hydroxylated bixbyite Y₂O₃(111), with 3.1 bridging OH per nm²", "note": "0.5 per nm²; Hf bonded to the surface's O at 2.02 Å, hydrogen-bonded, with 3 Y–O bonds of the slab opened; the search also met a lower product of a reaction, at -5.45 eV in r²SCAN+rVV10; in r²SCAN+rVV10 its class is unchecked against measurements; in RPA+rSE its class is unchecked against measurements", "RPA+rSE": -3.59, "RPA": -3.37, "r²SCAN+rVV10": -3.64, "rev-vdW-DF2": -3.09, "RPBE-D3": -2.79, "HSE06-D3": -3.94, "ωB97M-V": -3.76}], "agreement": {"margin": 0.05, "all methods": {"on_each_member's_sign": {"agree": 3, "disagree": 0}, "on_each_pair's_order": {"agree": 3, "disagree": 0}}, "RPA against RPA+rSE": {"on_each_member's_sign": {"agree": 3, "disagree": 0}, "on_each_pair's_order": {"agree": 3, "disagree": 0}, "mean_difference": 0.237, "mean_absolute_difference_as_percent_of_the_mean_size": 6.7, "mean_absolute_difference_in_changes_between_members_as_percent_of_their_mean_size": 24.1}, "r²SCAN+rVV10 against RPA+rSE": {"on_each_member's_sign": {"agree": 3, "disagree": 0}, "on_each_pair's_order": {"agree": 3, "disagree": 0}, "mean_difference": -0.03, "mean_absolute_difference_as_percent_of_the_mean_size": 1.6, "mean_absolute_difference_in_changes_between_members_as_percent_of_their_mean_size": 22.2}, "rev-vdW-DF2 against RPA+rSE": {"on_each_member's_sign": {"agree": 3, "disagree": 0}, "on_each_pair's_order": {"agree": 3, "disagree": 0}, "mean_difference": 0.503, "mean_absolute_difference_as_percent_of_the_mean_size": 14.2, "mean_absolute_difference_in_changes_between_members_as_percent_of_their_mean_size": 46.3}, "RPBE-D3 against RPA+rSE": {"on_each_member's_sign": {"agree": 3, "disagree": 0}, "on_each_pair's_order": {"agree": 3, "disagree": 0}, "mean_difference": 0.81, "mean_absolute_difference_as_percent_of_the_mean_size": 22.9, "mean_absolute_difference_in_changes_between_members_as_percent_of_their_mean_size": 98.1}, "HSE06-D3 against RPA+rSE": {"on_each_member's_sign": {"agree": 3, "disagree": 0}, "on_each_pair's_order": {"agree": 3, "disagree": 0}, "mean_difference": -0.29, "mean_absolute_difference_as_percent_of_the_mean_size": 8.2, "mean_absolute_difference_in_changes_between_members_as_percent_of_their_mean_size": 33.3}, "ωB97M-V against RPA+rSE": {"on_each_member's_sign": {"agree": 3, "disagree": 0}, "on_each_pair's_order": {"agree": 3, "disagree": 0}, "mean_difference": -0.173, "mean_absolute_difference_as_percent_of_the_mean_size": 4.9, "mean_absolute_difference_in_changes_between_members_as_percent_of_their_mean_size": 20.4}}}]}